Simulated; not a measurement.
{"series": "Interstitials diffusing along the (111) twin boundary of NiSi (MnP type)", "what_changes": "the moving element", "about": "These values are gathered from the members' own records, and the series may have further members that aren't given here. A pair of members is compared in the methods that have both. The methods disagree on it if two put it in opposite orders, each by more than any stated margin, and it's otherwise too close to tell if one is within that margin. Signs are counted likewise. A percentage is null where the mean size is within the margin. Agreement between methods doesn't show that they're right.", "quantities": [{"quantity": "migration barrier in the easiest direction, in eV", "methods_and_checks": ["r²SCAN forms and saddles in the DFT code, from a learned potential's search, with the other methods as single points on those structures, scaled to their own lattices. They're at 0 K, with one defect in a small periodic cell. Each migration barrier counts from the lowest state in its own cell, so a boundary that binds the mover can have a higher one than the crystal and still carry more. A migration barrier leaves out the cost of forming the defect. Antisites weren't sought beside a guest, while one of the host's own defects stands for any small group that was found with that atom less or more. Too few measurements could be compared to pass or fail our migration barriers in conducting compounds. The mean error of r²SCAN was 1.56 eV for 3 loosely measured activation energies of guests in films of TiN (205% of their size, with all of ours too high). Such measurements disagree widely, and a film may have open gaps between its grains."], "members": [{"member": "H as an interstitial", "r²SCAN": 0.95, "PBEsol": 0.9, "RPBE": 0.82}, {"member": "B as an interstitial", "r²SCAN": 1.48, "PBEsol": 1.5, "RPBE": 1.29}, {"member": "C as an interstitial", "r²SCAN": 2.1, "PBEsol": 2.01, "RPBE": 1.84}, {"member": "N as an interstitial", "r²SCAN": 1.66, "PBEsol": 1.61, "RPBE": 1.33}, {"member": "O as an interstitial", "r²SCAN": 2.08, "PBEsol": 1.68, "RPBE": 1.85}, {"member": "F as an interstitial", "note": "For F as an interstitial, at the boundary: its lowest form also has Ni of the clean cell over 0.7 Å from any site, as when the guest pushes an atom aside or takes its place. Its routes don't pass that form, so its barriers assume equilibrium between the forms, and leaving it may take more.", "r²SCAN": 1.42, "PBEsol": 1.46, "RPBE": 1.29}, {"member": "the Si interstitial", "note": "In the perfect crystal its lowest form is Si on Ni and what that has displaced, which in r²SCAN is 0.69 eV under the lowest listed one with no antisite.", "r²SCAN": 1.61, "PBEsol": 1.68, "RPBE": 1.48}, {"member": "the Ni interstitial", "note": "For the Ni interstitial, at the boundary: its route along [1-10] passes a form with an atom on another element's site, and such routes weren't sought systematically.", "r²SCAN": 2.11, "PBEsol": 2.1, "RPBE": 1.92}], "agreement": {"margin": 0.05, "all methods": {"on_each_member's_sign": {"agree": 8, "disagree": 0}, "on_each_pair's_order": {"agree": 20, "disagree": 0, "too_close_to_tell": 8}}, "PBEsol against r²SCAN": {"on_each_member's_sign": {"agree": 8, "disagree": 0}, "on_each_pair's_order": {"agree": 22, "disagree": 0, "too_close_to_tell": 6}, "mean_difference": -0.0588, "mean_absolute_difference_as_percent_of_the_mean_size": 5.4, "mean_absolute_difference_in_changes_between_members_as_percent_of_their_mean_size": 31.3}, "RPBE against r²SCAN": {"on_each_member's_sign": {"agree": 8, "disagree": 0}, "on_each_pair's_order": {"agree": 21, "disagree": 0, "too_close_to_tell": 7}, "mean_difference": -0.199, "mean_absolute_difference_as_percent_of_the_mean_size": 11.9, "mean_absolute_difference_in_changes_between_members_as_percent_of_their_mean_size": 17.6}}}, {"quantity": "segregation energy of the lowest state, in eV (negative where it's bound)", "methods_and_checks": ["r²SCAN forms and saddles in the DFT code, from a learned potential's search, with the other methods as single points on those structures, scaled to their own lattices. They're at 0 K, with one defect in a small periodic cell. Each migration barrier counts from the lowest state in its own cell, so a boundary that binds the mover can have a higher one than the crystal and still carry more. A migration barrier leaves out the cost of forming the defect. Antisites weren't sought beside a guest, while one of the host's own defects stands for any small group that was found with that atom less or more. Too few measurements could be compared to pass or fail our migration barriers in conducting compounds. The mean error of r²SCAN was 1.56 eV for 3 loosely measured activation energies of guests in films of TiN (205% of their size, with all of ours too high). Such measurements disagree widely, and a film may have open gaps between its grains."], "members": [{"member": "H as an interstitial", "r²SCAN": -0.81, "PBEsol": -0.78, "RPBE": -0.71}, {"member": "B as an interstitial", "r²SCAN": -1.77, "PBEsol": -1.72, "RPBE": -1.56}, {"member": "C as an interstitial", "r²SCAN": -1.7, "PBEsol": -1.76, "RPBE": -1.47}, {"member": "N as an interstitial", "r²SCAN": -1.1, "PBEsol": -1.19, "RPBE": -0.95}, {"member": "O as an interstitial", "note": "For O as an interstitial, in the perfect crystal: its lowest form also has Ni of the clean cell over 0.7 Å from any site, as when the guest pushes an atom aside or takes its place. Its routes don't pass that form, so its barriers assume equilibrium between the forms, and leaving it may take more.", "r²SCAN": -1.97, "PBEsol": -1.67, "RPBE": -1.76}, {"member": "F as an interstitial", "note": "For F as an interstitial, at the boundary: its lowest form also has Ni of the clean cell over 0.7 Å from any site, as when the guest pushes an atom aside or takes its place. Its routes don't pass that form, so its barriers assume equilibrium between the forms, and leaving it may take more. For F as an interstitial, in the perfect crystal: its route in any direction passes a form with an atom on another element's site, and such routes weren't sought systematically. For F as an interstitial, in the perfect crystal: its lowest form also has Si of the clean cell over 0.7 Å from any site, as when the guest pushes an atom aside or takes its place. Its routes don't pass that form, so its barriers assume equilibrium between the forms, and leaving it may take more.", "r²SCAN": -1.65, "PBEsol": -1.85, "RPBE": -1.5}, {"member": "the Si interstitial", "note": "In the perfect crystal its lowest form is Si on Ni and what that has displaced, which in r²SCAN is 0.69 eV under the lowest listed one with no antisite. For the Si interstitial, in the perfect crystal: its lowest form has an atom on another element's site, and might come apart.", "r²SCAN": -2.01, "PBEsol": -2.04, "RPBE": -1.74}, {"member": "the Ni interstitial", "note": "For the Ni interstitial, at the boundary: its route along [1-10] passes a form with an atom on another element's site, and such routes weren't sought systematically. For the Ni interstitial, in the perfect crystal: its route in any direction passes a form with an atom on another element's site, and such routes weren't sought systematically.", "r²SCAN": -1.17, "PBEsol": -1.21, "RPBE": -1.07}], "agreement": {"margin": 0.05, "all methods": {"on_each_member's_sign": {"agree": 8, "disagree": 0}, "on_each_pair's_order": {"agree": 20, "disagree": 3, "too_close_to_tell": 5}}, "PBEsol against r²SCAN": {"on_each_member's_sign": {"agree": 8, "disagree": 0}, "on_each_pair's_order": {"agree": 20, "disagree": 3, "too_close_to_tell": 5}, "mean_difference": -0.005, "mean_absolute_difference_as_percent_of_the_mean_size": 6.6, "mean_absolute_difference_in_changes_between_members_as_percent_of_their_mean_size": 30.7}, "RPBE against r²SCAN": {"on_each_member's_sign": {"agree": 8, "disagree": 0}, "on_each_pair's_order": {"agree": 26, "disagree": 0, "too_close_to_tell": 2}, "mean_difference": 0.177, "mean_absolute_difference_as_percent_of_the_mean_size": 11.7, "mean_absolute_difference_in_changes_between_members_as_percent_of_their_mean_size": 14.2}}}, {"quantity": "migration barrier in the easiest direction less the perfect crystal's, in eV", "methods_and_checks": ["r²SCAN forms and saddles in the DFT code, from a learned potential's search, with the other methods as single points on those structures, scaled to their own lattices. They're at 0 K, with one defect in a small periodic cell. Each migration barrier counts from the lowest state in its own cell, so a boundary that binds the mover can have a higher one than the crystal and still carry more. A migration barrier leaves out the cost of forming the defect. Antisites weren't sought beside a guest, while one of the host's own defects stands for any small group that was found with that atom less or more. Too few measurements could be compared to pass or fail our migration barriers in conducting compounds. The mean error of r²SCAN was 1.56 eV for 3 loosely measured activation energies of guests in films of TiN (205% of their size, with all of ours too high). Such measurements disagree widely, and a film may have open gaps between its grains."], "members": [{"member": "H as an interstitial", "r²SCAN": 0.68, "PBEsol": 0.57, "RPBE": 0.56}, {"member": "B as an interstitial", "r²SCAN": 0.53, "PBEsol": 0.5, "RPBE": 0.51}, {"member": "C as an interstitial", "r²SCAN": 1.07, "PBEsol": 1.07, "RPBE": 0.94}, {"member": "N as an interstitial", "r²SCAN": 0.77}, {"member": "O as an interstitial", "note": "For O as an interstitial, in the perfect crystal: its lowest form also has Ni of the clean cell over 0.7 Å from any site, as when the guest pushes an atom aside or takes its place. Its routes don't pass that form, so its barriers assume equilibrium between the forms, and leaving it may take more.", "r²SCAN": 1.51, "PBEsol": 1.13, "RPBE": 1.34}, {"member": "F as an interstitial", "note": "For F as an interstitial, at the boundary: its lowest form also has Ni of the clean cell over 0.7 Å from any site, as when the guest pushes an atom aside or takes its place. Its routes don't pass that form, so its barriers assume equilibrium between the forms, and leaving it may take more. For F as an interstitial, in the perfect crystal: its route in any direction passes a form with an atom on another element's site, and such routes weren't sought systematically. For F as an interstitial, in the perfect crystal: its lowest form also has Si of the clean cell over 0.7 Å from any site, as when the guest pushes an atom aside or takes its place. Its routes don't pass that form, so its barriers assume equilibrium between the forms, and leaving it may take more.", "r²SCAN": 0.75, "PBEsol": 1.0, "RPBE": 0.7}, {"member": "the Si interstitial", "note": "In the perfect crystal its lowest form is Si on Ni and what that has displaced, which in r²SCAN is 0.69 eV under the lowest listed one with no antisite. For the Si interstitial, in the perfect crystal: its lowest form has an atom on another element's site, and might come apart.", "r²SCAN": 0.46, "PBEsol": 0.55, "RPBE": 0.43}, {"member": "the Ni interstitial", "note": "For the Ni interstitial, at the boundary: its route along [1-10] passes a form with an atom on another element's site, and such routes weren't sought systematically. For the Ni interstitial, in the perfect crystal: its route in any direction passes a form with an atom on another element's site, and such routes weren't sought systematically.", "r²SCAN": 0.05, "PBEsol": 0.08, "RPBE": 0.05}]}, {"quantity": "activation energy of that mover's dilute flux in the easiest direction less the perfect crystal's, in eV (with the segregation energy counted)", "methods_and_checks": ["r²SCAN forms and saddles in the DFT code, from a learned potential's search, with the other methods as single points on those structures, scaled to their own lattices. They're at 0 K, with one defect in a small periodic cell. Each migration barrier counts from the lowest state in its own cell, so a boundary that binds the mover can have a higher one than the crystal and still carry more. A migration barrier leaves out the cost of forming the defect. Antisites weren't sought beside a guest, while one of the host's own defects stands for any small group that was found with that atom less or more. Too few measurements could be compared to pass or fail our migration barriers in conducting compounds. The mean error of r²SCAN was 1.56 eV for 3 loosely measured activation energies of guests in films of TiN (205% of their size, with all of ours too high). Such measurements disagree widely, and a film may have open gaps between its grains."], "members": [{"member": "H as an interstitial", "r²SCAN": -0.13, "PBEsol": -0.21, "RPBE": -0.15}, {"member": "B as an interstitial", "r²SCAN": -1.24, "PBEsol": -1.22, "RPBE": -1.05}, {"member": "C as an interstitial", "r²SCAN": -0.62, "PBEsol": -0.69, "RPBE": -0.53}, {"member": "N as an interstitial", "r²SCAN": -0.33}, {"member": "O as an interstitial", "note": "For O as an interstitial, in the perfect crystal: its lowest form also has Ni of the clean cell over 0.7 Å from any site, as when the guest pushes an atom aside or takes its place. Its routes don't pass that form, so its barriers assume equilibrium between the forms, and leaving it may take more.", "r²SCAN": -0.46, "PBEsol": -0.54, "RPBE": -0.42}, {"member": "F as an interstitial", "note": "For F as an interstitial, at the boundary: its lowest form also has Ni of the clean cell over 0.7 Å from any site, as when the guest pushes an atom aside or takes its place. Its routes don't pass that form, so its barriers assume equilibrium between the forms, and leaving it may take more. For F as an interstitial, in the perfect crystal: its route in any direction passes a form with an atom on another element's site, and such routes weren't sought systematically. For F as an interstitial, in the perfect crystal: its lowest form also has Si of the clean cell over 0.7 Å from any site, as when the guest pushes an atom aside or takes its place. Its routes don't pass that form, so its barriers assume equilibrium between the forms, and leaving it may take more.", "r²SCAN": -0.9, "PBEsol": -0.85, "RPBE": -0.81}, {"member": "the Si interstitial", "note": "In the perfect crystal its lowest form is Si on Ni and what that has displaced, which in r²SCAN is 0.69 eV under the lowest listed one with no antisite. For the Si interstitial, in the perfect crystal: its lowest form has an atom on another element's site, and might come apart.", "r²SCAN": -1.55, "PBEsol": -1.49, "RPBE": -1.31}, {"member": "the Ni interstitial", "note": "For the Ni interstitial, at the boundary: its route along [1-10] passes a form with an atom on another element's site, and such routes weren't sought systematically. For the Ni interstitial, in the perfect crystal: its route in any direction passes a form with an atom on another element's site, and such routes weren't sought systematically.", "r²SCAN": -1.12, "PBEsol": -1.13, "RPBE": -1.02}]}]}